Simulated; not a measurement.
{"property": "nucleation of a metal on a surface: a small cluster, flat against heaped", "metal": "Zn", "atoms": 5, "substrate": "Mo(110), with half a layer of O in threefold hollows (2×1)", "series": ["Zn clusters on Mo(110), with half a layer of O in threefold hollows (2×1), by the number of atoms", "Clusters of 5 atoms on Mo(110), with half a layer of O in threefold hollows (2×1), by the metal", "Clusters of 5 Zn atoms, by the substrate"], "slab": "The slab was cut from the bulk crystal, with 4 atomic layers. The lowest 2 are held at the bulk's places. Its cell has 72 atoms. The pattern of O is borrowed from W(110).", "method": "Plane-wave PAW DFT, with a dipole correction, a 3×3 k-mesh and 0.15 eV of Gaussian smearing, from which the energies are extrapolated to none. r²SCAN+rVV10 (cutoff 570 eV) chose the structures. RPBE (510 eV) and PBEsol (510 eV) relaxed those again wherever they give a value, with no wider search. All are on r²SCAN+rVV10's lattice. In the DFT code each final energy had a search for lower electronic states with collinear spins, which doesn't try every magnetic order. There is no spin–orbit, zero-point or thermal term, and no vibrations were calculated. The free atom is in each method's lowest state, which needn't be the real atom's.", "search": "The learned potentials PET-MAD-S v1.6.0 and PET-OMat-S v1.0.0 (with D3) and a third one relaxed 490 random, grown and altered starts, and any that split or came within 4.3 Å of its periodic image was dropped. r²SCAN+rVV10 at 450 eV on a 2×2 k-mesh shifted off Γ began to relax 23 of their low structures, and went on with 8, of which 3 had the full settings. A potential also chose some of the relaxations' steps, but every structure here ends on DFT's own forces (at most 0.06 eV/Å, or 0.08 in the other relaxed methods).", "definitions": "A cluster is heaped if an atom sits on top of others, or stands over 1.2 Å above one and clearly further from the slab, so an upright one counts. Any other is called flat, and can be tilted, puckered or even three-dimensional. Either may be a saddle. One under which a bond of the slab has parted counts apart, as reacted. Reactions, alloying and defects weren't searched for. But for their difference, the energies are of the lower of flat and heaped, and a positive binding is a gain.", "known_errors": "This method missed our own marks against measurements. In r²SCAN+rVV10, dimers' binding on metals had a median error of 47% (0.09 eV; always guessing the measured median gives 34%), too strong in 6 of 14, with the right sign in 10 of 11 changes over 0.1 eV. Lone atoms' binding, nearly all on metals, had a median error of 26% (0.53 eV; always guessing the measured median gives 15%), too strong in 21 of 26, with the right sign in 48 of 62 changes over 0.1 eV. Whether the flat cluster of six is the lower gave the observed wetting in 50 of 59 pairs, and wrongly said 'wets' in 9 and 'does not wet' in 0, while guessing that metals alone are wetted gets 50. No nitride, silica or passivated face was among these. A search of twice the effort from another seed, on 25 random pairs of this sort, ended over 0.1 eV lower for 8 of 129 structures and as much higher for 1 (by at most 1.2 eV, or 11% of that one's binding against free atoms). It found 6 forms that the first hadn't, and missed 3. With a denser mesh (and a metal one layer thicker) or a wider sheet, the binding per atom of 12 clusters of four against free atoms moved by at most 0.09 eV (2%). Heaped less flat moved by at most 0.11 eV (10% of its mean size), but for one case whose new search missed the lowest heap, by 2.0 eV.", "doubts": ["Some of these results are doubtful; see the notes after them."], "note": "Its flat form's atoms differ in height by 0.9 Å, so that form isn't a level layer.", "energies_eV": {"heaped less flat, for the whole cluster (positive if flat is lower)": {"r²SCAN+rVV10": 0.25, "PBEsol": 0.3}, "binding per atom, against lone adatoms": {"r²SCAN+rVV10": 0.27, "RPBE": 0.15, "PBEsol": 0.21}, "binding of the last atom, against a lone adatom": {"r²SCAN+rVV10": 0.51, "RPBE": 0.32, "PBEsol": 0.44}, "energy per atom over the bulk metal": {"r²SCAN+rVV10": 0.33, "RPBE": 0.24, "PBEsol": 0.34}, "binding per atom, against free atoms": {"r²SCAN+rVV10": 1.35, "RPBE": 0.5, "PBEsol": 1.25}, "binding against two clusters, of 3 and 2 atoms": {"r²SCAN+rVV10": 0.1, "RPBE": 0.03, "PBEsol": -0.05}}, "agreement_on_the_sign": {"heaped less flat, for the whole cluster (positive if flat is lower)": "all 2 methods agree", "binding per atom, against lone adatoms": "all 3 methods agree"}, "changes_of_form": ["In RPBE the flat cluster became heaped."], "structures_in_r²SCAN+rVV10": {"surface_cell_ang": [[10.89, 0.0], [-3.63, 10.27]], "flat": {"shape": "three-dimensional", "raised_atoms": 0, "distances_between_neighbours_ang": [2.51, 2.54, 2.57, 2.67, 2.95], "each_atom's_nearest_in_the_slab_ang": ["O 2.21, O 2.35", "O 2.54, Mo 2.76, Mo 2.86", "Mo 2.75, Mo 2.79, Mo 2.85, O 2.91, O 2.93, O 3.11", "O 2.37, Mo 2.71", "Mo 2.68, O 2.74, Mo 2.76, Mo 2.76"], "heights_over_the_clean_slab's_highest_atom_but_H_ang": [1.88, 1.13, 1.08, 1.07, 0.96], "largest_move_of_a_slab_atom_but_H_ang": 0.13, "bader_charge_e": 0.78, "atoms'_Hirshfeld_moments_muB": [0.0, 0.0, 0.0, 0.0, 0.0], "moment_of_the_cell_muB": 0.0, "work_function_eV": 4.51, "binding_within_the_cluster_lifted_off_and_frozen_eV": 0.75, "binding_of_that_frozen_cluster_to_the_slab_eV": 6.01, "distance_to_its_periodic_image_ang": 5.8, "atoms_from_its_middle_ang": ["Zn -0.78 -0.75 0.66", "Zn 1.21 0.85 -0.10", "Zn -2.89 -1.84 -0.15", "Zn 1.93 -1.58 -0.15", "Zn 0.53 3.32 -0.26"], "nearest_slab_atoms_ang": ["O -1.05 0.45 -1.17", "O -0.15 -2.12 -1.14", "Mo 1.09 4.85 -2.39", "Mo 2.90 -0.30 -2.33", "Mo 1.21 -3.05 -2.34", "O -2.02 3.01 -1.19", "Mo -2.57 -0.32 -2.42", "Mo -0.65 2.07 -2.41", "Mo 2.00 2.25 -2.34", "Mo -1.64 -2.91 -2.40", "Mo -4.25 -3.04 -2.34", "Mo 0.26 -0.49 -2.44", "O -5.62 -2.08 -1.15", "O 3.51 3.06 -1.18", "Mo 3.81 -2.88 -2.30", "Mo -1.48 4.67 -2.29", "O 2.56 5.61 -1.18", "O 4.41 0.50 -1.18"]}, "heaped": {"shape": "three-dimensional", "raised_atoms": 1, "distances_between_neighbours_ang": [2.39, 2.41, 2.42, 2.6, 2.82], "each_atom's_nearest_in_the_slab_ang": ["O 2.07", "O 2.63", "Mo 2.67, O 2.72, Mo 2.79, Mo 2.83", "Mo 2.73, Mo 2.75, Mo 2.78, O 2.87", "O 2.06"], "heights_over_the_clean_slab's_highest_atom_but_H_ang": [1.81, 2.42, 1.02, 1.07, 0.98], "largest_move_of_a_slab_atom_but_H_ang": 0.26, "bader_charge_e": 0.91, "atoms'_Hirshfeld_moments_muB": [0.0, 0.0, 0.0, 0.0, 0.0], "moment_of_the_cell_muB": 0.0, "work_function_eV": 4.35, "binding_within_the_cluster_lifted_off_and_frozen_eV": 0.61, "binding_of_that_frozen_cluster_to_the_slab_eV": 5.9, "distance_to_its_periodic_image_ang": 4.8, "atoms_from_its_middle_ang": ["Zn -1.50 0.35 0.35", "Zn 0.74 -0.35 0.96", "Zn 1.62 1.65 -0.44", "Zn 2.63 -0.99 -0.39", "Zn -3.50 -0.66 -0.48"], "nearest_slab_atoms_ang": ["O -5.32 -1.21 -1.28", "O -0.91 1.34 -1.37", "O -0.05 -1.24 -1.38", "Mo 2.15 3.13 -2.61", "Mo -2.42 0.54 -2.63", "Mo -4.10 -2.19 -2.62", "Mo 3.07 0.55 -2.61", "Mo 3.97 -1.98 -2.57", "Mo 1.36 -2.16 -2.57", "Mo 0.42 0.39 -2.62", "Mo -5.01 0.43 -2.61", "O 4.59 1.39 -1.42", "Mo -1.51 -2.02 -2.59", "O 3.63 3.95 -1.45", "Mo -0.43 2.99 -2.56"]}}, "lone_adatom": {"binding_against_the_free_atom_eV": {"r²SCAN+rVV10": 1.09, "RPBE": 0.35, "PBEsol": 1.04}, "in_r²SCAN+rVV10": {"each_atom's_nearest_in_the_slab_ang": ["Mo 2.63, O 2.65, Mo 2.74, Mo 2.93"], "heights_over_the_clean_slab's_highest_atom_but_H_ang": [1.0], "largest_move_of_a_slab_atom_but_H_ang": 0.07, "bader_charge_e": 0.16, "atoms'_Hirshfeld_moments_muB": [0.0], "moment_of_the_cell_muB": 0.0, "work_function_eV": 4.83}}, "free_atom's_unpaired_electrons": {"r²SCAN+rVV10": 0.0, "RPBE": 0.0, "PBEsol": 0.0}, "bulk_metal_cohesive_energy_eV": {"r²SCAN+rVV10": 1.69, "RPBE": 0.74, "PBEsol": 1.58}, "clean_slab_in_r²SCAN+rVV10": {"work_function_eV": 5.16}, "other_runs": "Those of the lone adatom, the clean slab and the other references are in this pair's record of two atoms, and each smaller cluster's in its own.", "notes_on_the_results": {"doubts": ["With 4 and 5 Zn a learned potential gave a lower structure that came too near its periodic image, such as an endless chain, so a larger cell may hold a lower and longer shape.", "With 4 Zn a reacted structure lies lower in r²SCAN+rVV10, so the intact ones that the energies use are only metastable."]}, "run_times": ["relaxations with a learned potential, and not DFT, 5 runs (77 atoms): 1 to 29 s each on one shared H100.", "search for a cluster's structures on the learned potential PET-MAD-S v1.6.0 (77 atoms): 466 s on 8 vCPUs (AMD EPYC).", "search for a cluster's structures on the learned potential PET-OMat-S v1.0.0 (77 atoms): 943 s on 8 vCPUs (AMD EPYC).", "r²SCAN+rVV10 points of a first look at a cluster, in the DFT code, 9 runs (77 atoms): 10 to 14 s each on one H100.", "r²SCAN+rVV10 points of a first look at a cluster (first steps chosen on PET-OMat-S v1.0.0, corrected to them), in the DFT code, 7 runs (77 atoms): 16 to 20 s each on one H100.", "r²SCAN+rVV10 points of a first look at a cluster (first steps chosen on PET-MAD-S v1.6.0, corrected to them), in the DFT code, 7 runs (77 atoms): 18 to 25 s each on one H100.", "r²SCAN+rVV10 points that relax a cluster (first steps chosen on PET-OMat-S v1.0.0, corrected to them), in the DFT code (77 atoms): 36 s on one H100.", "r²SCAN+rVV10 points that relax a cluster, in the DFT code, 2 runs (77 atoms): 10 to 14 s each on one H100.", "r²SCAN+rVV10 points that relax a cluster, with the search for lower states (first steps chosen on PET-MAD-S v1.6.0, corrected to them), in the DFT code, 2 runs (77 atoms): 53 to 54 s each on one H100.", "r²SCAN+rVV10 points that relax a cluster, with the search for lower states, in the DFT code (77 atoms): 47 s on one H100.", "RPBE points that relax a cluster, with the search for lower states (first steps chosen on PET-MAD-S v1.6.0, corrected to them), in the DFT code, 2 runs (77 atoms): 40 to 49 s each on one H100.", "PBEsol points that relax a cluster, with the search for lower states (first steps chosen on PET-MAD-S v1.6.0, corrected to them), in the DFT code, 2 runs (77 atoms): 35 s each on one H100.", "r²SCAN+rVV10 single points of a cluster lifted off its slab, with the search for lower states, in the DFT code, 2 runs (5 atoms): 10 to 14 s each on one H100."]}